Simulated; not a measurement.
{"series": "Selective deposition: each precursor on a layer of HCOOH [formic acid] on amorphous Al₂O₃ with 7.2 OH per nm²", "what_changes": "the precursor", "about": "These values are gathered from the members' own records, and the series may have further members that aren't given here. A pair of members is compared in the methods that have both. The methods disagree on it if two put it in opposite orders, each by more than any stated margin, and it's otherwise too close to tell if one is within that margin. Signs are counted likewise. A percentage is null where the mean size is within the margin. Agreement between methods doesn't show that they're right.", "quantities": [{"quantity": "the whole precursor's adsorption energy on the full layer, in eV", "methods_and_checks": ["Plane-wave PAW DFT on slabs in the DFT code. Learned potentials proposed the structures, r²SCAN+rVV10 converged them, and any other method is a single point on those. Energies have no zero-point terms. Each member has the fastest of its searched reactions, by transition-state theory at 250 °C and 10 Pa, so the sort can change along the series. A product can fall back until its by-product leaves, or until a further step uses it up, which is assumed to take a second. An H atom that splits off an arriving molecule on a metal is assumed not to return. The layer is one packing in a small periodic cell, on an ideal slab, and a missing molecule repeats in every cell. A real layer has a range of gaps, and boundaries and dirt, and can spread aside to make room. A co-reactant can also change it, as by hydrolysing a silane's remaining ligands. So these numbers don't say whether a real film grows. No barrier in a layer has been checked against a measurement. Forty cases on layers were searched again, from another seed and with twice the effort. In r²SCAN+rVV10, 76 bound states moved by 0.06 eV on average (5% of the binding), and three were lower by 0.2 to 0.9 eV. 126 reactions' tops moved by 0.15 eV (13% of their mean distance from the gas's level): 12 were lower by 0.2 to 1.3 eV, and 14 higher by 0.2 to 1.0. So the fastest rate at 250 °C moved over a hundredfold on 17 of 75 faces. Both searches share their potentials and their rules for sites, and can miss the same path. These are calculated steps on ideal slabs, and no forecast of whether or where a film grows, even where the methods agree. A rule that we built on such steps called 22 of 50 published cases of selective deposition rightly (44%), where always saying “no selectivity” gets 25."], "members": [{"member": "Mo(CO)₆ [hexacarbonylmolybdenum]", "r²SCAN+rVV10": -0.59, "rev-vdW-DF2": -0.42, "optB88-vdW": -0.75, "HSE06-D3(BJ)": -0.65, "ωB97M-V": -0.65}, {"member": "MoCl₅ [molybdenum pentachloride]", "r²SCAN+rVV10": -1.36, "rev-vdW-DF2": -1.2, "optB88-vdW": -1.47, "HSE06-D3(BJ)": -1.48}, {"member": "MoO₂Cl₂ [dichlorodioxomolybdenum]", "r²SCAN+rVV10": -1.01, "rev-vdW-DF2": -0.83, "optB88-vdW": -1.07, "HSE06-D3(BJ)": -1.1, "ωB97M-V": -1.09}], "agreement": {"margin": 0.1, "all methods": {"on_each_member's_sign": {"agree": 3, "disagree": 0}, "on_each_pair's_order": {"agree": 3, "disagree": 0}}, "rev-vdW-DF2 against r²SCAN+rVV10": {"on_each_member's_sign": {"agree": 3, "disagree": 0}, "on_each_pair's_order": {"agree": 3, "disagree": 0}, "mean_difference": 0.17, "mean_absolute_difference_as_percent_of_the_mean_size": 17.2, "mean_absolute_difference_in_changes_between_members_as_percent_of_their_mean_size": 2.6}, "optB88-vdW against r²SCAN+rVV10": {"on_each_member's_sign": {"agree": 3, "disagree": 0}, "on_each_pair's_order": {"agree": 3, "disagree": 0}, "mean_difference": -0.11, "mean_absolute_difference_as_percent_of_the_mean_size": 11.1, "mean_absolute_difference_in_changes_between_members_as_percent_of_their_mean_size": 13.0}, "HSE06-D3(BJ) against r²SCAN+rVV10": {"on_each_member's_sign": {"agree": 3, "disagree": 0}, "on_each_pair's_order": {"agree": 3, "disagree": 0}, "mean_difference": -0.09, "mean_absolute_difference_as_percent_of_the_mean_size": 9.1, "mean_absolute_difference_in_changes_between_members_as_percent_of_their_mean_size": 7.8}, "ωB97M-V against r²SCAN+rVV10": {"on_each_member's_sign": {"agree": 2, "disagree": 0}, "on_each_pair's_order": {"agree": 1, "disagree": 0}, "mean_difference": -0.07, "mean_absolute_difference_as_percent_of_the_mean_size": 8.8, "mean_absolute_difference_in_changes_between_members_as_percent_of_their_mean_size": 4.8}}}, {"quantity": "the energy of the fastest reaction's top on the full layer, from the reactants, in eV", "methods_and_checks": ["Plane-wave PAW DFT on slabs in the DFT code. Learned potentials proposed the structures, r²SCAN+rVV10 converged them, and any other method is a single point on those. Energies have no zero-point terms. Each member has the fastest of its searched reactions, by transition-state theory at 250 °C and 10 Pa, so the sort can change along the series. A product can fall back until its by-product leaves, or until a further step uses it up, which is assumed to take a second. An H atom that splits off an arriving molecule on a metal is assumed not to return. The layer is one packing in a small periodic cell, on an ideal slab, and a missing molecule repeats in every cell. A real layer has a range of gaps, and boundaries and dirt, and can spread aside to make room. A co-reactant can also change it, as by hydrolysing a silane's remaining ligands. So these numbers don't say whether a real film grows. No barrier in a layer has been checked against a measurement. Forty cases on layers were searched again, from another seed and with twice the effort. In r²SCAN+rVV10, 76 bound states moved by 0.06 eV on average (5% of the binding), and three were lower by 0.2 to 0.9 eV. 126 reactions' tops moved by 0.15 eV (13% of their mean distance from the gas's level): 12 were lower by 0.2 to 1.3 eV, and 14 higher by 0.2 to 1.0. So the fastest rate at 250 °C moved over a hundredfold on 17 of 75 faces. Both searches share their potentials and their rules for sites, and can miss the same path. These are calculated steps on ideal slabs, and no forecast of whether or where a film grows, even where the methods agree. A rule that we built on such steps called 22 of 50 published cases of selective deposition rightly (44%), where always saying “no selectivity” gets 25."], "members": [{"member": "Mo(CO)₆ [hexacarbonylmolybdenum]", "note": "[CHO₂]* + Mo(CO)₆ → [CHO₂]Mo(CO)₅* + CO, where the inhibitor's group is in square brackets.", "r²SCAN+rVV10": 0.74, "rev-vdW-DF2": 0.85, "optB88-vdW": 0.55, "HSE06-D3(BJ)": 0.73, "ωB97M-V": 0.72}, {"member": "MoCl₅ [molybdenum pentachloride]", "note": "O–H* + MoCl₅ → O–MoCl₄* + HCl. Somewhere on its path inhibitors have moved across the face, with no barrier calculated for that. Somewhere on its path other bonds changed too, or an inhibitor was pushed up.", "r²SCAN+rVV10": 0.79, "rev-vdW-DF2": 1.06, "optB88-vdW": 0.77, "HSE06-D3(BJ)": 0.65}, {"member": "MoO₂Cl₂ [dichlorodioxomolybdenum]", "note": "O–H* + MoO₂Cl₂ → O–MoO₂Cl* + HCl. Somewhere on its path other bonds changed too, or an inhibitor was pushed up.", "r²SCAN+rVV10": 0.66, "rev-vdW-DF2": 0.98, "optB88-vdW": 0.75, "HSE06-D3(BJ)": 0.6, "ωB97M-V": 0.68}], "agreement": {"margin": 0.1, "all methods": {"on_each_member's_sign": {"agree": 3, "disagree": 0}, "on_each_pair's_order": {"agree": 0, "disagree": 1, "too_close_to_tell": 2}}, "rev-vdW-DF2 against r²SCAN+rVV10": {"on_each_member's_sign": {"agree": 3, "disagree": 0}, "on_each_pair's_order": {"agree": 0, "disagree": 0, "too_close_to_tell": 3}, "mean_difference": 0.233, "mean_absolute_difference_as_percent_of_the_mean_size": 32.0, "mean_absolute_difference_in_changes_between_members_as_percent_of_their_mean_size": null}, "optB88-vdW against r²SCAN+rVV10": {"on_each_member's_sign": {"agree": 3, "disagree": 0}, "on_each_pair's_order": {"agree": 0, "disagree": 0, "too_close_to_tell": 3}, "mean_difference": -0.04, "mean_absolute_difference_as_percent_of_the_mean_size": 13.7, "mean_absolute_difference_in_changes_between_members_as_percent_of_their_mean_size": null}, "HSE06-D3(BJ) against r²SCAN+rVV10": {"on_each_member's_sign": {"agree": 3, "disagree": 0}, "on_each_pair's_order": {"agree": 0, "disagree": 0, "too_close_to_tell": 3}, "mean_difference": -0.07, "mean_absolute_difference_as_percent_of_the_mean_size": 9.6, "mean_absolute_difference_in_changes_between_members_as_percent_of_their_mean_size": null}, "ωB97M-V against r²SCAN+rVV10": {"on_each_member's_sign": {"agree": 2, "disagree": 0}, "on_each_pair's_order": {"agree": 0, "disagree": 0, "too_close_to_tell": 1}, "mean_difference": 0.0, "mean_absolute_difference_as_percent_of_the_mean_size": 2.9, "mean_absolute_difference_in_changes_between_members_as_percent_of_their_mean_size": null}}}, {"quantity": "the whole precursor's adsorption energy on the layer with one molecule missing, in eV", "methods_and_checks": ["Plane-wave PAW DFT on slabs in the DFT code. Learned potentials proposed the structures, r²SCAN+rVV10 converged them, and any other method is a single point on those. Energies have no zero-point terms. Each member has the fastest of its searched reactions, by transition-state theory at 250 °C and 10 Pa, so the sort can change along the series. A product can fall back until its by-product leaves, or until a further step uses it up, which is assumed to take a second. An H atom that splits off an arriving molecule on a metal is assumed not to return. The layer is one packing in a small periodic cell, on an ideal slab, and a missing molecule repeats in every cell. A real layer has a range of gaps, and boundaries and dirt, and can spread aside to make room. A co-reactant can also change it, as by hydrolysing a silane's remaining ligands. So these numbers don't say whether a real film grows. No barrier in a layer has been checked against a measurement. Forty cases on layers were searched again, from another seed and with twice the effort. In r²SCAN+rVV10, 76 bound states moved by 0.06 eV on average (5% of the binding), and three were lower by 0.2 to 0.9 eV. 126 reactions' tops moved by 0.15 eV (13% of their mean distance from the gas's level): 12 were lower by 0.2 to 1.3 eV, and 14 higher by 0.2 to 1.0. So the fastest rate at 250 °C moved over a hundredfold on 17 of 75 faces. Both searches share their potentials and their rules for sites, and can miss the same path. These are calculated steps on ideal slabs, and no forecast of whether or where a film grows, even where the methods agree. A rule that we built on such steps called 22 of 50 published cases of selective deposition rightly (44%), where always saying “no selectivity” gets 25."], "members": [{"member": "Mo(CO)₆ [hexacarbonylmolybdenum]", "r²SCAN+rVV10": -0.68, "rev-vdW-DF2": -0.48, "optB88-vdW": -0.81, "HSE06-D3(BJ)": -0.74, "ωB97M-V": -0.75}, {"member": "MoCl₅ [molybdenum pentachloride]", "r²SCAN+rVV10": -1.51, "rev-vdW-DF2": -1.3, "optB88-vdW": -1.56, "HSE06-D3(BJ)": -1.59}, {"member": "MoO₂Cl₂ [dichlorodioxomolybdenum]", "r²SCAN+rVV10": -0.91, "rev-vdW-DF2": -0.73, "optB88-vdW": -0.94, "HSE06-D3(BJ)": -0.96, "ωB97M-V": -0.88}], "agreement": {"margin": 0.1, "all methods": {"on_each_member's_sign": {"agree": 3, "disagree": 0}, "on_each_pair's_order": {"agree": 3, "disagree": 0}}, "rev-vdW-DF2 against r²SCAN+rVV10": {"on_each_member's_sign": {"agree": 3, "disagree": 0}, "on_each_pair's_order": {"agree": 3, "disagree": 0}, "mean_difference": 0.197, "mean_absolute_difference_as_percent_of_the_mean_size": 19.0, "mean_absolute_difference_in_changes_between_members_as_percent_of_their_mean_size": 3.6}, "optB88-vdW against r²SCAN+rVV10": {"on_each_member's_sign": {"agree": 3, "disagree": 0}, "on_each_pair's_order": {"agree": 3, "disagree": 0}, "mean_difference": -0.07, "mean_absolute_difference_as_percent_of_the_mean_size": 6.8, "mean_absolute_difference_in_changes_between_members_as_percent_of_their_mean_size": 12.0}, "HSE06-D3(BJ) against r²SCAN+rVV10": {"on_each_member's_sign": {"agree": 3, "disagree": 0}, "on_each_pair's_order": {"agree": 3, "disagree": 0}, "mean_difference": -0.0633, "mean_absolute_difference_as_percent_of_the_mean_size": 6.1, "mean_absolute_difference_in_changes_between_members_as_percent_of_their_mean_size": 3.6}, "ωB97M-V against r²SCAN+rVV10": {"on_each_member's_sign": {"agree": 2, "disagree": 0}, "on_each_pair's_order": {"agree": 1, "disagree": 0}, "mean_difference": -0.02, "mean_absolute_difference_as_percent_of_the_mean_size": 6.3, "mean_absolute_difference_in_changes_between_members_as_percent_of_their_mean_size": 43.5}}}, {"quantity": "the energy of the fastest reaction's top on the layer with one molecule missing, from the reactants, in eV", "methods_and_checks": ["Plane-wave PAW DFT on slabs in the DFT code. Learned potentials proposed the structures, r²SCAN+rVV10 converged them, and any other method is a single point on those. Energies have no zero-point terms. Each member has the fastest of its searched reactions, by transition-state theory at 250 °C and 10 Pa, so the sort can change along the series. A product can fall back until its by-product leaves, or until a further step uses it up, which is assumed to take a second. An H atom that splits off an arriving molecule on a metal is assumed not to return. The layer is one packing in a small periodic cell, on an ideal slab, and a missing molecule repeats in every cell. A real layer has a range of gaps, and boundaries and dirt, and can spread aside to make room. A co-reactant can also change it, as by hydrolysing a silane's remaining ligands. So these numbers don't say whether a real film grows. No barrier in a layer has been checked against a measurement. Forty cases on layers were searched again, from another seed and with twice the effort. In r²SCAN+rVV10, 76 bound states moved by 0.06 eV on average (5% of the binding), and three were lower by 0.2 to 0.9 eV. 126 reactions' tops moved by 0.15 eV (13% of their mean distance from the gas's level): 12 were lower by 0.2 to 1.3 eV, and 14 higher by 0.2 to 1.0. So the fastest rate at 250 °C moved over a hundredfold on 17 of 75 faces. Both searches share their potentials and their rules for sites, and can miss the same path. These are calculated steps on ideal slabs, and no forecast of whether or where a film grows, even where the methods agree. A rule that we built on such steps called 22 of 50 published cases of selective deposition rightly (44%), where always saying “no selectivity” gets 25."], "members": [{"member": "Mo(CO)₆ [hexacarbonylmolybdenum]", "note": "[CHO₂]* + Mo(CO)₆ → [CHO₂]Mo(CO)₅* + CO, where the inhibitor's group is in square brackets. Somewhere on its path other bonds changed too, or an inhibitor was pushed up.", "r²SCAN+rVV10": 0.65, "rev-vdW-DF2": 0.85, "optB88-vdW": 0.54, "HSE06-D3(BJ)": 0.68, "ωB97M-V": 0.65}, {"member": "MoCl₅ [molybdenum pentachloride]", "note": "O–H* + MoCl₅ → O–MoCl₄* + HCl.", "r²SCAN+rVV10": 0.56, "rev-vdW-DF2": 0.73, "optB88-vdW": 0.49, "HSE06-D3(BJ)": 0.52}, {"member": "MoO₂Cl₂ [dichlorodioxomolybdenum]", "note": "O–H* + MoO₂Cl₂ → O–MoO₂Cl* + HCl.", "r²SCAN+rVV10": 0.19, "rev-vdW-DF2": 0.46, "optB88-vdW": 0.24, "HSE06-D3(BJ)": 0.24, "ωB97M-V": 0.33}], "agreement": {"margin": 0.1, "all methods": {"on_each_member's_sign": {"agree": 3, "disagree": 0}, "on_each_pair's_order": {"agree": 2, "disagree": 0, "too_close_to_tell": 1}}, "rev-vdW-DF2 against r²SCAN+rVV10": {"on_each_member's_sign": {"agree": 3, "disagree": 0}, "on_each_pair's_order": {"agree": 2, "disagree": 0, "too_close_to_tell": 1}, "mean_difference": 0.213, "mean_absolute_difference_as_percent_of_the_mean_size": 45.7, "mean_absolute_difference_in_changes_between_members_as_percent_of_their_mean_size": 21.7}, "optB88-vdW against r²SCAN+rVV10": {"on_each_member's_sign": {"agree": 3, "disagree": 0}, "on_each_pair's_order": {"agree": 2, "disagree": 0, "too_close_to_tell": 1}, "mean_difference": -0.0433, "mean_absolute_difference_as_percent_of_the_mean_size": 16.4, "mean_absolute_difference_in_changes_between_members_as_percent_of_their_mean_size": 34.8}, "HSE06-D3(BJ) against r²SCAN+rVV10": {"on_each_member's_sign": {"agree": 3, "disagree": 0}, "on_each_pair's_order": {"agree": 2, "disagree": 0, "too_close_to_tell": 1}, "mean_difference": 0.0133, "mean_absolute_difference_as_percent_of_the_mean_size": 8.6, "mean_absolute_difference_in_changes_between_members_as_percent_of_their_mean_size": 19.6}, "ωB97M-V against r²SCAN+rVV10": {"on_each_member's_sign": {"agree": 2, "disagree": 0}, "on_each_pair's_order": {"agree": 1, "disagree": 0}, "mean_difference": 0.07, "mean_absolute_difference_as_percent_of_the_mean_size": 16.7, "mean_absolute_difference_in_changes_between_members_as_percent_of_their_mean_size": 30.4}}}]}